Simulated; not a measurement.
{"series": "Local modes of Mg_Ga–O_P in zinc-blende GaP, by charge", "what_changes": "the charge", "about": "These values are gathered from the members' own records, and the series may have further members that aren't given here. A pair of members is compared in the methods that have both. The methods disagree on it if two put it in opposite orders, each by more than any stated margin, and it's otherwise too close to tell if one is within that margin. Signs are counted likewise. A percentage is null where the mean size is within the margin. Agreement between methods doesn't show that they're right.", "quantities": [{"quantity": "the harmonic wavenumber of the highest local vibrational mode of the defect's light atoms and their neighbours, in cm⁻¹", "methods_and_checks": ["Plane-wave PAW DFT in VASP, by finite displacements, in cells of 64 to 224 sites. Each method relaxes the defect itself, on one fixed lattice. A mode counts as local only outside the host's phonon bands, so a defect with none may still vibrate faster than one whose mode lies in a gap between them. Another method's value is for the mode that is highest in r²SCAN, though it may not be that method's own highest. It's r²SCAN's value times their ratio, which may be from a smaller cell or fewer k-points. A small v is a vacancy. For modes of heavier atoms, r²SCAN passed a check against 45 measured lines in semiconductors, with none in an oxide. It found no mode for one. Its harmonic values of the rest were 2.0% off on average and 9% at worst, and its changes between defects in one host were 8% off, with the right sign in 269 of the 270 that were over 3%. HSE06 was about 2% off, and PBEsol and RPBE 3 to 4% too low."], "members": [{"member": "-2", "note": "In r²SCAN it lies 42% above the host's phonon bands. The light atom with the largest share is O (89%), which is nearest to Ga at 1.90 Å and Ga at 1.90 Å.", "r²SCAN": 564.0, "HSE06": 564.0, "PBEsol": 524.0, "RPBE": 517.0}, {"member": "-1", "note": "In r²SCAN it lies 27% above the host's phonon bands. The light atom with the largest share is O (74%), which is nearest to Ga at 1.94 Å and Ga at 1.94 Å.", "r²SCAN": 503.0, "HSE06": 503.0}, {"member": "0", "note": "In r²SCAN it lies 3% above the host's phonon bands, but so near them that the longest longitudinal optical waves, which the cell lacks, may reach it. The light atom with the largest share is O (53%), which is nearest to Mg at 2.09 Å and Ga at 2.15 Å.", "r²SCAN": 409.0, "HSE06": 405.0, "PBEsol": 405.0, "RPBE": 421.0}], "agreement": {"margin": 10.0, "all methods": {"on_each_member's_sign": {"agree": 3, "disagree": 0}, "on_each_pair's_order": {"agree": 3, "disagree": 0}}, "HSE06 against r²SCAN": {"on_each_member's_sign": {"agree": 3, "disagree": 0}, "on_each_pair's_order": {"agree": 3, "disagree": 0}, "mean_difference": -1.33, "mean_absolute_difference_as_percent_of_the_mean_size": 0.3, "mean_absolute_difference_in_changes_between_members_as_percent_of_their_mean_size": 2.6}, "PBEsol against r²SCAN": {"on_each_member's_sign": {"agree": 2, "disagree": 0}, "on_each_pair's_order": {"agree": 1, "disagree": 0}, "mean_difference": -22.0, "mean_absolute_difference_as_percent_of_the_mean_size": 4.5, "mean_absolute_difference_in_changes_between_members_as_percent_of_their_mean_size": 23.2}, "RPBE against r²SCAN": {"on_each_member's_sign": {"agree": 2, "disagree": 0}, "on_each_pair's_order": {"agree": 1, "disagree": 0}, "mean_difference": -17.5, "mean_absolute_difference_as_percent_of_the_mean_size": 6.1, "mean_absolute_difference_in_changes_between_members_as_percent_of_their_mean_size": 38.1}}}]}